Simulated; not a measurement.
{"property": "nucleation of a metal on a surface: a small cluster, flat against heaped", "metal": "Ti", "atoms": 3, "substrate": "Ti(0001)", "series": ["Ti clusters on Ti(0001), by the number of atoms", "Clusters of 3 atoms on Ti(0001), by the metal", "Clusters of 3 Ti atoms, by the substrate"], "slab": "The slab was cut from the bulk crystal, and its lowest 32 atoms are held. Its cell has 64 atoms.", "method": "Plane-wave PAW DFT, with a dipole correction, a 3×3 k-mesh and 0.15 eV of Gaussian smearing, from which the energies are extrapolated to none. PBEsol (cutoff 420 eV) chose the structures. r²SCAN+rVV10 (450 eV) and RPBE (420 eV) relaxed those again wherever they give a value, with no wider search. Each of these has its own lattice constant, with r²SCAN+rVV10's c/a. In the DFT code each final energy had a search for lower electronic states with collinear spins, which doesn't try every magnetic order. There is no spin–orbit, zero-point or thermal term, and no vibrations were calculated. The free atom is in each method's lowest state, which needn't be the real atom's.", "search": "The learned potentials PET-MAD-S v1.6.0 and PET-OMat-S v1.0.0 (with D3) relaxed 200 random, grown and altered starts, and any that split or came within 4.3 Å of its periodic image was dropped. PBEsol at 420 eV on a 2×2 k-mesh shifted off Γ began to relax 5 of their low structures, and went on with 1, of which 1 had the full settings. A potential also chose some of the relaxations' steps, but every structure here ends on DFT's own forces (at most 0.06 eV/Å, or 0.08 in the other relaxed methods).", "definitions": "A cluster is heaped if an atom sits on top of others, or stands over 1.2 Å above one and clearly further from the slab, so an upright one counts. Any other is called flat, and can be tilted, puckered or even three-dimensional. Either may be a saddle. One under which a bond of the slab has parted counts apart, as reacted. Reactions, alloying and defects weren't searched for. But for their difference, the energies are of the lower of flat and heaped, and a positive binding is a gain.", "known_errors": "This method missed our own marks against measurements. In r²SCAN+rVV10, dimers' binding on metals had a median error of 47% (0.09 eV; always guessing the measured median gives 34%), too strong in 6 of 14, with the right sign in 10 of 11 changes over 0.1 eV. Lone atoms' binding, nearly all on metals, had a median error of 26% (0.53 eV; always guessing the measured median gives 15%), too strong in 21 of 26, with the right sign in 48 of 62 changes over 0.1 eV. Whether the flat cluster of six is the lower gave the observed wetting in 50 of 59 pairs, and wrongly said 'wets' in 9 and 'does not wet' in 0, while guessing that metals alone are wetted gets 50. No nitride, silica or passivated face was among these. A search of twice the effort from another seed, on 25 random pairs of this sort, ended over 0.1 eV lower for 8 of 129 structures and as much higher for 1 (by at most 1.2 eV, or 11% of that one's binding against free atoms). It found 6 forms that the first hadn't, and missed 3. With a denser mesh (and a metal one layer thicker) or a wider sheet, the binding per atom of 12 clusters of four against free atoms moved by at most 0.09 eV (2%). Heaped less flat moved by at most 0.11 eV (10% of its mean size), but for one case whose new search missed the lowest heap, by 2.0 eV.", "doubts": ["Some of these results are doubtful; see the notes after them."], "energies_eV": {"binding per atom, against lone adatoms": {"PBEsol": 0.4, "r²SCAN+rVV10": 0.09, "RPBE": 0.33}, "binding of the last atom, against a lone adatom": {"PBEsol": 0.93, "r²SCAN+rVV10": 0.25, "RPBE": 0.72}, "energy per atom over the bulk metal": {"PBEsol": 0.33, "r²SCAN+rVV10": 0.59, "RPBE": 0.38}, "binding per atom, against free atoms": {"PBEsol": 5.49, "r²SCAN+rVV10": 4.28, "RPBE": 4.43}}, "agreement_on_the_sign": {"binding per atom, against lone adatoms": "all 3 methods agree"}, "forms_not_found": {"heaped": "The potentials' search gave no heaped structure, so DFT tried none."}, "structures_in_PBEsol": {"surface_cell_ang": [[11.6, 0.0], [5.8, 10.05]], "flat": {"shape": "planar", "raised_atoms": 0, "distances_between_neighbours_ang": [2.74, 2.74, 2.74], "each_atom's_nearest_in_the_slab_ang": ["Ti 2.57, Ti 2.58, Ti 2.95, Ti 2.95", "Ti 2.57, Ti 2.58, Ti 2.94, Ti 2.95", "Ti 2.57, Ti 2.58, Ti 2.94, Ti 2.95"], "heights_over_the_clean_slab's_highest_atom_but_H_ang": [1.95, 1.95, 1.95], "largest_move_of_a_slab_atom_but_H_ang": 0.27, "atoms'_Hirshfeld_moments_muB": [0.0, 0.0, 0.0], "moment_of_the_cell_muB": 12.7, "work_function_eV": 3.73, "binding_within_the_cluster_lifted_off_and_frozen_eV": 5.25, "binding_of_that_frozen_cluster_to_the_slab_eV": 11.23, "distance_to_its_periodic_image_ang": 9.3, "atoms_from_its_middle_ang": ["Ti -1.58 -0.01 0.00", "Ti 0.80 -1.36 0.00", "Ti 0.78 1.38 0.00"], "nearest_slab_atoms_ang": ["Ti 1.46 2.55 -2.19", "Ti 1.48 -2.54 -2.19", "Ti -2.94 -0.01 -2.19", "Ti 0.00 0.00 -2.04", "Ti 2.72 0.01 -1.76", "Ti -1.37 2.35 -1.76", "Ti -1.35 -2.37 -1.75"]}}, "lone_adatom": {"binding_against_the_free_atom_eV": {"PBEsol": 5.09, "r²SCAN+rVV10": 4.2, "RPBE": 4.11}, "in_PBEsol": {"each_atom's_nearest_in_the_slab_ang": ["Ti 2.20"], "heights_over_the_clean_slab's_highest_atom_but_H_ang": [1.8], "largest_move_of_a_slab_atom_but_H_ang": 0.39, "atoms'_Hirshfeld_moments_muB": [1.2], "moment_of_the_cell_muB": 18.3, "work_function_eV": 4.06}}, "free_atom's_unpaired_electrons": {"PBEsol": 4.0, "r²SCAN+rVV10": 4.0, "RPBE": 3.7}, "bulk_metal_cohesive_energy_eV": {"PBEsol": 5.82, "r²SCAN+rVV10": 4.87, "RPBE": 4.81}, "clean_slab_in_PBEsol": {"work_function_eV": 4.47}, "other_runs": "Those of the lone adatom, the clean slab and the other references are in this pair's record of two atoms, and each smaller cluster's in its own.", "notes_on_the_results": {"doubts": ["Under the flat cluster of 2, the slab's own moment changed by -4 μB in PBEsol.", "The program questioned the state or energy of the lone adatom in PBEsol (unconfirmed_state), the flat cluster of 2 in PBEsol (unconfirmed_state), the flat cluster in PBEsol (unconfirmed_state) and the clean slab in PBEsol (unconfirmed_state).", "The clean slab is magnetic in PBEsol, r²SCAN+rVV10 and RPBE, which may be an artefact, and the energies there include whatever of that magnetism the metal quenches."]}, "run_times": ["search for a cluster's structures on the learned potential PET-MAD-S v1.6.0 (67 atoms): 198 s on 8 vCPUs (AMD EPYC).", "search for a cluster's structures on the learned potential PET-OMat-S v1.0.0 (67 atoms): 315 s on 8 vCPUs (AMD EPYC).", "PBEsol points of a first look at a cluster (first steps chosen on PET-MAD-S v1.6.0, corrected to them), in the DFT code, 4 runs (67 atoms): 449 to 2,773 s each on 8 vCPUs (AMD EPYC, Intel Xeon).", "PBEsol points of a first look at a cluster (first steps chosen on PET-OMat-S v1.0.0, corrected to them), in the DFT code (67 atoms): 251 s on 8 vCPUs (AMD EPYC).", "PBEsol points that relax a cluster, with the search for lower states (first steps chosen on PET-OMat-S v1.0.0, corrected to them), in the DFT code (67 atoms): 3,753 s on 16 vCPUs (Intel Xeon).", "r²SCAN+rVV10 points that relax a cluster, with the search for lower states (first steps chosen on PET-OMat-S v1.0.0, corrected to them), in the DFT code (67 atoms): 840 s on 16 vCPUs (AMD EPYC).", "RPBE points that relax a cluster, with the search for lower states (first steps chosen on PET-OMat-S v1.0.0, corrected to them), in the DFT code (67 atoms): 425 s on 16 vCPUs (AMD EPYC).", "PBEsol single points of a cluster lifted off its slab, with the search for lower states, in the DFT code (3 atoms): 121 s on 8 vCPUs (AMD EPYC 9755)."]}